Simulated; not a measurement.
{"material": "R-3 MnTiO₃(01-12) on P6₃mc ZnO(11-20)", "family": "junctions of semiconductors and insulators", "design": {"substrate": "ZnO", "film": "MnTiO3", "fit": 1}, "method": "One abrupt interface between two stoichiometric slabs in vacuum, at 0 K, with the film strained to the substrate. Indices are on the axes of each space group's standard setting. Each crystal was relaxed beforehand in r²SCAN+rVV10 in VASP. The learned potential PET-MAD ranked its faces and endings, and with D3 chose the arrangement, and but for magnetic metals and some other magnets set the film's thinning and inner displacements and each slab's far face, which DFT holds as they are. r²SCAN+rVV10 in our DFT code (PAW, 480 eV, dipole correction) relaxed up to 6 Å on each side of the interface, and the same atoms of each slab alone, for up to three pairs of endings. The values are those of the pair with the highest work of separation less the cost of its two cuts, which is the potential's less what the bare slabs gain in DFT. Band edges are those of the unstrained bulk crystals in HSE06, plus any spin–orbit shift from r²SCAN in VASP, lined up by the atoms' potentials in each slab's middle, and followed to the interface along any field there.", "check_against_measurements": {"summary": "The valence offsets were compared with published measurements on 103 pairs, whatever face was measured, and the conduction offsets on 40, many of them derived from measured gaps. They were 0.91 and 0.93 eV off (root mean square). Half of the valence offsets were within 0.38 eV, but 19 missed by over 1 eV, and the worst by 3.9 eV. Sorted afterwards, those with a face that is said to be made neutral by a partly filled plane, or with a warning of a field, did no better than predicting no change, and those with a gap of over 6 eV were about 1.2 eV off. The work and the dipole are unchecked. About a fifth of the library was added after this comparison: most of its magnets, ordered alloys and semimetals, every crystal of over 24 atoms, and those with Pr, Nd or a noble gas.", "properties": {"valence offset": {"bar": "missed, with a mean error in a change of 0.92 eV, against a bar of 0.35 and 1.76 for predicting no change", "least_change_taken_as_resolved": "0.95 eV"}, "conduction offset": {"bar": "missed, with a mean error in a change of 0.70 eV, against a bar of 0.35 and 1.42 for predicting no change", "least_change_taken_as_resolved": "0.95 eV"}}}, "known_limit": "Our DFT code often warns that a k-mesh, which is shifted off Γ, lacks the crystal's symmetry. For 107 bulk crystals with that warning, the HSE06 gaps were within 0.1 eV of VASP's. Its effect on the slabs is untested.", "warnings": ["HSE06 can miss a magnet's gap by over 1 eV. It makes those of iron(III)'s and chromium(III)'s oxides too wide, and those of manganese(II)'s compounds too narrow.", "Nothing tests how far the two crystals would react in time, or whether this interface could be grown. Other faces, endings or oxygen contents can give very different values."], "substrate": {"formula": "ZnO", "space_group": "P6_3mc", "lattice_lengths_A": [3.232, 3.232, 5.202], "face": "(11-20)", "cells_in_the_ending": 1, "outer_planes_before_relaxing": "Zn₂O₂, Zn₂O₂ at 1.6 Å", "on_the_relaxed_bare_face": "each element's outermost atom lies at a depth of 0.0 Å for O and 0.2 Å for Zn", "hse06_gap_eV": 2.52, "r2scan_rvv10_gap_without_spin_orbit_coupling_eV": 1.19, "spin_orbit_coupling_included": true, "bare_ionisation_energy_eV": 7.15, "bare_electron_affinity_eV": 4.63}, "film": {"formula": "MnTiO3", "space_group": "R-3", "lattice_lengths_A": [5.113, 5.113, 14.144], "face": "(01-12)", "cells_in_the_ending": 1, "outer_planes_before_relaxing": "O₂, MnTi at 0.4 Å, O₂ at 1.2 Å, MnTiO at 2.1 Å", "on_the_relaxed_bare_face": "each element's outermost atom lies at a depth of 0.0 Å for O, 0.4 Å for Mn and 0.6 Å for Ti", "space_group_note": "The group is that without the spins. The cell was relaxed in a magnetic order of lower symmetry.", "note": "The lattice lengths are the unstrained crystal's, and the bare levels the strained film's.", "hse06_gap_eV": 3.36, "r2scan_rvv10_gap_without_spin_orbit_coupling_eV": 1.86, "spin_orbit_coupling_included": false, "bare_ionisation_energy_eV": 6.01, "bare_electron_affinity_eV": 2.65}, "fit": "1 cell of MnTiO₃(01-12) on 1 of ZnO(11-20), with [2-1-10] along [0001], in 29.1 Å² and 106 atoms; the film is strained by +1.7% and +0.6% in the plane and −0.9% along its normal", "values": {"valence_offset_eV": 0.99, "conduction_offset_eV": 1.82, "work_of_separation_J_per_m2": 2.14, "shortest_distance_across_A": 1.96, "interface_dipole_eV": -0.15, "alignment": "staggered (type II), with the lower conduction edge in ZnO and the higher valence edge in MnTiO₃"}, "standard_errors": {}, "definitions": {"valence_offset_eV": "The film's valence edge less the substrate's.", "conduction_offset_eV": "The film's conduction edge less the substrate's.", "work_of_separation_J_per_m2": "The energy to part the interface into two relaxed slabs, with the film still strained.", "shortest_distance_across_A": "The shortest distance between an atom of the substrate and one of the film.", "interface_dipole_eV": "How far joining raises the film's levels against the substrate's, from where a common vacuum level puts them."}, "search": ["the learned potential PET-MAD, with D3's dispersion, relaxed 32 placings, and has a work of separation of 2.25 J/m² for this one", "ZnO ends, before relaxing and in one cell of its face, in Zn₂O₂, Zn₂O₂ at 1.6 Å", "MnTiO₃ ends, before relaxing and in one cell of its face, in O₂, MnTi at 0.4 Å, O₂ at 1.2 Å, MnTiO at 2.1 Å", "the potential has no spin, and was given Mg in place of Mn"], "other_endings": [], "bonding": "shortest distance across 1.96 Å (O–Zn, the film's atom first); contacts within 1.17 times their covalent radii and 0.7 Å of both atoms' shortest: O–Zn 6.9 per nm² at 1.96–1.99 Å, Ti–O 3.4 per nm² at 2.01 Å, Mn–O 3.4 per nm² at 2.05 Å", "magnetism": ["bulk MnTiO₃ is antiferromagnetic, with 4.4 µB on Mn, which came lowest from 8 collinear starts in VASP's r²SCAN before it was relaxed, though another nearly ties with it; longer and non-collinear orders weren't tried, and the real crystal's may differ", "in our DFT code's spheres, which differ from VASP's, its magnetic atoms nearest the interface have 4.0 µB on Mn, against 4.0 µB on Mn at the bare face; inside the slab they have 4.0 to 4.1 µB on Mn", "MnTiO₃'s cells are counted as magnetic ones, and its slab's moments needn't cancel", "with spins started as in the bulk, the joined cell has 0.0 µB, and its parts 0.0"], "moments_of_the_structures_atoms_bohr_magnetons": [-0.0, -0.0, 0.0, 0.0, -0.0, -0.0, -0.0, -0.0, -0.0, -0.0, 0.0, 0.0, -0.0, -0.0, 0.0, 0.0, 0.0, 0.0, 0.0, 0.0, 0.0, 0.0, 0.0, 0.0, 0.0, 0.0, 0.0, 0.0, 0.0, 0.0, 0.0, 0.0, 0.0, 0.0, 0.0, 0.0, 0.0, 0.0, 0.0, 0.0, 0.0, 0.0, 0.0, 0.0, -0.0, 0.0, 0.0, 0.0, -0.0, 0.0, 0.0, 0.0, 0.0, 0.0, 0.04, -0.0, 0.01, -0.01, -3.91, -0.08, 0.01, 0.01, -0.01, 3.98, 0.01, -0.02, 0.0, 0.0, -3.92, -0.03, 0.0, -0.0, 0.02, 4.05, -0.0, 0.0, -0.0, 0.0, -4.06, -0.03, 0.0, -0.0, 0.02, 4.06, -0.0, 0.0, -0.0, 0.0, -4.07, -0.02, 0.0, -0.0, 0.02, 4.02, -0.0, 0.0, -0.0, 0.0, -4.01, 0.0, 0.0, -0.01, 0.03, 3.99, 0.01, 0.0], "structure": {"cell_A": [[5.202, 0.0, 0.0], [0.0, 5.598, 0.0], [0.0, 0.0, 53.76]], "symbols": "Zn Zn O O Zn Zn O O Zn Zn O O Zn Zn O O Zn Zn O O Zn Zn O O Zn Zn O O Zn Zn O O Zn Zn O O Zn Zn O O Zn Zn O O Zn Zn O O Zn Zn O O Zn Zn O O O O Mn Ti O O Ti Mn O O O O Mn Ti O O Ti Mn O O O O Mn Ti O O Ti Mn O O O O Mn Ti O O Ti Mn O O O O Mn Ti O O Ti Mn O O", "substrate_atoms": 56, "positions_from_the_learned_potential_A": [[5.06, 0.71, 7.47], [2.47, 4.9, 7.47], [3.24, 0.98, 7.22], [0.64, 4.63, 7.23], [5.2, 3.69, 8.79], [2.6, 1.91, 8.8], [3.23, 3.76, 8.85], [0.63, 1.84, 8.85], [5.19, 0.92, 10.48], [2.59, 4.68, 10.48], [3.22, 0.95, 10.44], [0.62, 4.65, 10.44], [0.0, 3.73, 12.07], [2.6, 1.87, 12.07], [3.23, 3.73, 12.07], [0.63, 1.87, 12.07], [0.0, 0.93, 13.68], [2.6, 4.66, 13.68], [3.23, 0.93, 13.68], [0.63, 4.66, 13.68], [0.0, 3.73, 15.3], [2.6, 1.87, 15.3], [3.23, 3.73, 15.3], [0.63, 1.87, 15.3], [0.0, 0.93, 16.91], [2.6, 4.66, 16.91], [3.23, 0.93, 16.91], [0.63, 4.66, 16.91], [0.0, 3.73, 18.53], [2.6, 1.87, 18.53], [3.23, 3.73, 18.53], [0.63, 1.87, 18.53], [0.0, 0.93, 20.15], [2.6, 4.66, 20.15], [3.23, 0.93, 20.15], [0.63, 4.66, 20.15], [0.0, 3.73, 21.76], [2.6, 1.87, 21.76], [3.23, 3.73, 21.76], [0.63, 1.87, 21.76], [0.01, 0.93, 23.38], [2.6, 4.68, 23.35], [3.23, 0.94, 23.37], [0.62, 4.67, 23.37], [5.19, 3.71, 24.97], [2.61, 1.88, 24.97], [3.22, 3.74, 24.96], [0.63, 1.85, 25.01], [0.03, 0.9, 26.62], [2.58, 4.7, 26.55], [3.26, 0.95, 26.59], [0.61, 4.63, 26.59], [5.16, 3.71, 28.19], [2.7, 1.92, 28.16], [3.13, 3.8, 28.13], [0.73, 1.79, 28.26], [3.78, 1.64, 46.54], [4.65, 4.54, 46.46], [0.27, 2.63, 46.14], [3.25, 5.59, 46.04], [1.91, 4.01, 45.62], [1.41, 1.01, 45.48], [0.55, 5.11, 44.78], [2.96, 2.48, 44.76], [3.92, 0.23, 44.35], [4.89, 3.13, 44.26], [1.16, 5.0, 43.03], [2.13, 2.23, 42.89], [3.01, 0.25, 42.55], [0.41, 2.98, 42.59], [4.6, 1.57, 41.91], [4.03, 4.21, 41.81], [3.02, 2.81, 41.09], [0.42, 5.53, 41.08], [1.31, 3.58, 40.82], [2.33, 0.75, 40.62], [3.7, 2.67, 39.37], [4.72, 5.43, 39.17], [0.41, 3.48, 38.92], [3.01, 0.61, 38.91], [2.0, 4.81, 38.19], [1.43, 1.84, 38.09], [0.41, 0.44, 37.37], [3.02, 3.16, 37.36], [3.91, 1.22, 37.1], [4.93, 3.99, 36.9], [1.1, 0.3, 35.65], [2.12, 3.07, 35.45], [3.01, 1.12, 35.2], [0.41, 3.84, 35.19], [4.59, 2.45, 34.51], [4.02, 5.04, 34.42], [3.01, 3.66, 33.7], [0.42, 0.82, 33.72], [1.3, 4.43, 33.41], [2.28, 1.64, 33.31], [3.72, 3.49, 32.0], [4.71, 0.77, 31.9], [0.43, 4.22, 31.58], [2.95, 1.49, 31.58], [2.02, 0.06, 30.83], [1.43, 2.61, 30.77], [0.3, 1.11, 30.1], [3.08, 4.07, 30.11], [3.84, 1.93, 29.83], [5.0, 4.9, 29.74]], "relaxed_positions_A": [[5.06, 0.71, 7.47], [2.47, 4.9, 7.47], [3.24, 0.98, 7.22], [0.64, 4.63, 7.23], [5.2, 3.69, 8.79], [2.6, 1.91, 8.8], [3.23, 3.76, 8.85], [0.63, 1.84, 8.85], [5.19, 0.92, 10.48], [2.59, 4.68, 10.48], [3.22, 0.95, 10.44], [0.62, 4.65, 10.44], [0.0, 3.73, 12.07], [2.6, 1.87, 12.07], [3.23, 3.73, 12.07], [0.63, 1.87, 12.07], [0.0, 0.93, 13.68], [2.6, 4.66, 13.68], [3.23, 0.93, 13.68], [0.63, 4.66, 13.68], [0.0, 3.73, 15.3], [2.6, 1.87, 15.3], [3.23, 3.73, 15.3], [0.63, 1.87, 15.3], [0.0, 0.93, 16.91], [2.6, 4.66, 16.91], [3.23, 0.93, 16.91], [0.63, 4.66, 16.91], [0.0, 3.73, 18.53], [2.6, 1.87, 18.53], [3.23, 3.73, 18.53], [0.63, 1.87, 18.53], [0.0, 0.93, 20.15], [2.6, 4.66, 20.15], [3.23, 0.93, 20.15], [0.63, 4.66, 20.15], [0.0, 3.73, 21.76], [2.6, 1.87, 21.76], [3.23, 3.73, 21.76], [0.63, 1.87, 21.76], [0.0, 0.93, 23.38], [2.59, 4.68, 23.35], [3.23, 0.94, 23.37], [0.63, 4.67, 23.37], [5.19, 3.71, 24.96], [2.61, 1.89, 24.97], [3.23, 3.74, 24.93], [0.63, 1.85, 25.01], [0.03, 0.9, 26.62], [2.58, 4.71, 26.52], [3.27, 0.95, 26.57], [0.62, 4.63, 26.57], [5.19, 3.69, 28.16], [2.7, 1.89, 28.16], [3.18, 3.77, 28.06], [0.74, 1.79, 28.25], [3.77, 1.64, 46.65], [4.64, 4.54, 46.57], [0.27, 2.63, 46.26], [3.24, 5.59, 46.15], [1.91, 4.0, 45.73], [1.4, 1.0, 45.59], [0.55, 5.11, 44.89], [2.95, 2.47, 44.87], [3.91, 0.23, 44.46], [4.88, 3.12, 44.38], [1.15, 4.99, 43.14], [2.12, 2.23, 43.0], [3.0, 0.24, 42.67], [0.4, 2.97, 42.7], [4.59, 1.57, 42.02], [4.02, 4.2, 41.92], [3.01, 2.8, 41.2], [0.41, 5.52, 41.19], [1.31, 3.58, 40.94], [2.32, 0.75, 40.74], [3.69, 2.66, 39.49], [4.71, 5.43, 39.29], [0.4, 3.48, 39.03], [3.01, 0.6, 39.02], [1.99, 4.8, 38.3], [1.42, 1.84, 38.2], [0.41, 0.44, 37.48], [3.02, 3.16, 37.47], [3.91, 1.21, 37.22], [4.92, 3.98, 37.02], [1.09, 0.3, 35.77], [2.11, 3.06, 35.57], [3.0, 1.11, 35.31], [0.41, 3.83, 35.3], [4.59, 2.47, 34.57], [4.02, 5.02, 34.49], [3.0, 3.63, 33.77], [0.41, 0.83, 33.75], [1.31, 4.4, 33.49], [2.29, 1.67, 33.33], [3.69, 3.48, 32.03], [4.69, 0.78, 31.9], [0.43, 4.19, 31.63], [2.95, 1.53, 31.59], [2.0, 0.1, 30.86], [1.41, 2.59, 30.77], [0.31, 1.11, 30.09], [3.05, 4.14, 30.07], [3.82, 1.9, 29.81], [5.04, 4.91, 29.68]], "largest_force_eV_per_A": 0.041}, "run_times": ["structure search with the learned potential PET-MAD and D3 (106 atoms): 253 s on 16 vCPUs (AMD EPYC).", "r²SCAN+rVV10 potentials and edges of a bulk crystal in our DFT code, 2 runs (4 to 10 atoms): 4 to 14 s each on 16 vCPUs (AMD EPYC).", "HSE06 band edges of a bulk crystal in our DFT code, 2 runs (4 to 10 atoms): 13 to 20 s each on 16 vCPUs (AMD EPYC, Intel Xeon).", "r²SCAN+rVV10 relaxation of a slab in our DFT code, 3 runs (50 to 106 atoms): 86 to 794 s each on 16 vCPUs (Intel Xeon).", "r²SCAN+rVV10 single point of a slab in our DFT code, 3 runs (50 to 106 atoms): 63 to 219 s each on 16 vCPUs (Intel Xeon)."]}